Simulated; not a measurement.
{"formula": "Ir5In3", "space_group": "Cmmm", "property": "plasma frequency and Fermi velocity", "method": {"name": "r²SCAN", "program": "The DFT code and BoltzTraP2 26.3.1", "known_error": "In our tests on 28 metals, its plasma frequencies missed the measured ones by 13% in the median and were mostly too high, most of all in the magnets Fe and FeSn, at 1.7 and 2.6 times the measured."}, "notes": ["BoltzTraP2 interpolated the bands from 678 irreducible k-points. The sums over the Fermi surface are at 300 K, without spin–orbit coupling. The plasma frequency is Drude's, unscreened. All electrons are taken to have one mean free path λ, which isn't calculated. Correlations that make electrons heavier are left out."], "structure": {"cell": {"a": 7.449, "b": 8.369, "c": 4.139}, "sites": [["Ir", "2a", 0, 0, 0], ["Ir", "4e", 0.25, 0.25, 0], ["Ir", "4h", 0.2542, 0, 0.5], ["In", "2b", 0.5, 0, 0], ["In", "4j", 0, 0.2354, 0.5]], "relaxed_in": "r²SCAN", "starting_structure": "a guess, made by putting other elements into a known structure and scaling its cell"}, "values": {"plasma_frequency_eV": 3.75, "rms_fermi_velocity_1e5_m_per_s": 3.69, "resistivity_times_mean_free_path_1e-16_ohm_m2": 13.9, "lowest_plasma_frequency_eV": 2.88, "highest_plasma_frequency_eV": 4.33, "resistivity_times_mean_free_path_along_best_axis_1e-16_ohm_m2": 10.5, "resistivity_times_mean_free_path_along_worst_axis_1e-16_ohm_m2": 21.4}, "ground_state": {"method": "r²SCAN", "program": "dft", "energy_above_hull_meV_per_atom": 175, "magnetic_order": "none"}, "notes_on_the_results": {"notes": ["The plasma frequency is 4.33 eV along a, 3.88 along c and 2.88 along b, with a root mean square of 3.75. On their own k-mesh, these sums have 0.64 states per eV and atom at the Fermi level.", "The resistivity times λ is 10.5 × 10⁻¹⁶ Ω m² along a, 13.5 along c and 21.4 along b, with a harmonic mean of 13.9."]}, "run_times": {"this_property": ["r²SCAN single point with band energies (8 atoms, 336 k-points, bands at 112 k-points): 23 s on 4 vCPUs (AMD EPYC).", "r²SCAN single point with band energies, 4 runs (8 atoms, 336 k-points): from 13 s (bands at 320 k-points) to 15 s (bands at 678 k-points) on 16 vCPUs (AMD EPYC), summing to 57 s.", "BoltzTraP2, band interpolation and Boltzmann transport, 3 runs (8 atoms, 7 bands): from 5 s (112 irreducible k-points) to 7 s (678 irreducible k-points) on 4 vCPUs (AMD EPYC), summing to 18 s.", "Together these used 18 vCPU-minutes."]}}